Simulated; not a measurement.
{"property": "how strain changes a point defect's energies", "host": "monoclinic ZrO2", "formula": "ZrO2", "defect": "Ga on a site of Zr paired with a vacancy of O", "symbol": "Ga_Zr–v_O", "method": "Plane-wave PAW DFT, in a supercell of 144 sites with one k-point away from Γ, Gaussian smearing of 0.01 eV and no symmetry, at 0 K and without vibrations, dispersion or spin–orbit coupling. Each charge starts from its own lowest site, structure and spin, which a search of many sites, rebonded shapes and random moves had found in r²SCAN and HSE06, without strain and with an older build. HSE06 relaxed the atoms to 0.005 eV/Å without strain, and to 0.01 at each strain of the series. DD-r²SCAN and r²SCAN each moved the atoms again, without strain. Each method has its own lattice and elastic constants, and its cutoff's middle is 510 eV in HSE06, 570 eV in DD-r²SCAN and 570 eV in r²SCAN. DD-r²SCAN is a dielectric-dependent global hybrid on r²SCAN, whose 20.6% of exact exchange is the inverse of r²SCAN's optical permittivity. Each relaxed cell was searched for lower electronic states, with an open shell's net spin held. A strained one starts from the unstrained structure and magnetic order, so another form may come lower under strain. Dipoles come from the stress less the perfect supercell's, averaged over the defect's own symmetry. Charged formation energies have Kumagai and Oba's correction, with r²SCAN's static permittivity and its slope in the strain. Their dipoles take the band edge's own slope, in place of the program's estimated offset.", "known_error": "Against measurements, and as a share of their mean size, HSE06 missed the volumes of 12 dopants in Si, Ge, GaAs and diamond by 20% on average, the pressure shifts of 16 levels in Si, Ge, GaAs and InP by 19%, and the traceless dipoles of 6 defects in Si and diamond by 26%, with every clear sign right. Most of those levels' shifts are largely the band's own. No other host was checked, and so no oxide or nitride.", "definitions": "Strain and stress are positive in tension. The conventional cell's a lies along x and its b in the plane of x and y, and tensors are listed as xx, yy, zz, yz, xz and xy. The elastic dipole is minus the formation energy's slope in the strain, with the atoms' chemical potentials fixed. The relaxation volume is that energy's slope in the pressure, where 1 Å³ is 6.24 meV/GPa. It's the crystal's change of volume at a fixed number of sites. An atom's listed neighbours are only its nearest, and may leave out bonds that are over about a tenth longer. So these volumes and the series leave out the new site that a vacancy's atom may take elsewhere, which its formation volume and enthalpy would include. A charged defect's values depend on where its electrons go, and have the Fermi level tied to the valence band's top unless they name the conduction band. Where a strain splits either edge, dipoles and slopes take its mean, while the series takes the highest valence state and the lowest conduction one. Under biaxial strain the crystal is a film on the named plane with a free face, and under uniaxial stress a bar along the named direction with free sides, both by linear elasticity. The values hold only for the printed form and its copies under the host's symmetry. Any form on an unlike site or along an unlike bond wasn't strained, though it can lie close in energy and have slopes of the other sign.", "notes": ["By the search it can also take the charge -3 and -2, at which it wasn't strained.", "All the methods share a supercell and k-point that needn't have the host's symmetry. Where an unpaired electron has nearly equal orbitals to choose from, that can pick one or turn the dipole."], "host_crystal": {"space_group": "P2_1/c", "a_b_c_Å": {"HSE06": [5.15, 5.197, 5.323], "DD-r²SCAN": [5.135, 5.199, 5.305], "r²SCAN": [5.153, 5.225, 5.33]}, "β_in_HSE06_degrees": 99.6, "volume_per_atom_Å3": {"HSE06": 11.71, "DD-r²SCAN": 11.65, "r²SCAN": 11.8}, "bulk_modulus_GPa": {"HSE06": 203, "DD-r²SCAN": 185, "r²SCAN": 176}, "elastic_constants_in_HSE06_GPa": {"C11": 344, "C12": 177, "C13": 107, "C15": 45, "C22": 393, "C23": 170, "C25": -6, "C33": 293, "C35": 1, "C44": 87, "C46": -10, "C55": 92, "C66": 130}, "band_gap_eV": {"HSE06": 5.3, "DD-r²SCAN": 6.02, "r²SCAN": 4.15}, "gap_under_pressure_meV_per_GPa": {"HSE06": -3.6, "DD-r²SCAN": 1.9, "r²SCAN": 0.8}, "dipole_to_add_per_unit_charge_for_the_conduction_band_in_HSE06_eV": [0.1, 3.7, -3.5, 0.0, -2.1, 0.0]}, "states": [{"charge": 2, "net_spin_μB": 1, "structure_in_HSE06": {"point_group_within_0.04_Å": "1", "in_words": "One Ga has 5 O at 1.91 to 2.04 Å, and lies 0.30 Å from a site of Zr, which in the perfect crystal has 7 neighbours at a mean 2.15 Å. A site of O, which in the perfect crystal has 3 neighbours at a mean 2.08 Å, is empty, with 2 Zr at 2.23 to 2.26 Å and 1 Ga at 2.40 Å from its middle. The host's other largest moves are O by 0.46 Å, O by 0.40 Å and O by 0.34 Å. The largest moments, in μB, are 0.79 on O.", "nearest_atoms_Å": ["Ga 0.44 0.29 1.09", "O -0.87 -1.03 1.53", "O 0.98 1.76 2.20", "O 1.49 -0.67 -0.22", "O -1.12 1.20 0.30", "O 1.49 -0.73 2.51", "Zr 0.86 -1.93 -1.85", "Zr -2.35 0.84 -1.47", "O -0.11 -0.92 -3.43"]}, "Bader_charges_and_volumes_in_HSE06": "Ga +2.03 e and 7.7 Å³; the perfect host's O -1.36 e and 12.7 Å³; the perfect host's Zr +2.73 e and 9.8 Å³", "elastic_dipole_eV": {"HSE06": [-4.9, -2.7, 0.6, -2.6, 1.5, -5.4], "DD-r²SCAN": [-6.4, -3.9, -1.3, -2.7, 1.8, -5.4], "r²SCAN": [-6.4, -4.9, -2.5, -2.5, 1.6, -3.9]}, "relaxation_volume_Å3": {"HSE06": -1.8, "DD-r²SCAN": -3.5, "r²SCAN": -4.2}, "relaxation_volume_with_the_Fermi_level_at_the_conduction_band_Å3": {"HSE06": -3.0, "DD-r²SCAN": -2.9, "r²SCAN": -4.0}, "slopes_of_the_formation_energy": {"meV_per_%_of_biaxial_strain": {"(0 0 1)": {"HSE06": 88, "DD-r²SCAN": 95, "r²SCAN": 93}}, "meV_per_%_of_strain_under_uniaxial_stress": {"[1 0 0]": {"HSE06": 46, "DD-r²SCAN": 56, "r²SCAN": 50}}}}, {"charge": 1, "net_spin_μB": 0, "structure_in_HSE06": {"point_group_within_0.1_Å": "1", "in_words": "One Ga has 4 O at 1.91 to 1.98 Å and 1 O at 2.29 Å, and lies 0.22 Å from a site of Zr, which in the perfect crystal has 7 neighbours at a mean 2.15 Å. A site of O, which in the perfect crystal has 3 neighbours at a mean 2.08 Å, is empty, with 2 Zr at 2.20 to 2.23 Å and 1 Ga at 2.30 Å from its middle. The host's other largest moves are O by 0.55 Å and O by 0.32 Å.", "nearest_atoms_Å": ["Ga 0.33 0.35 1.06", "O -0.75 -1.13 1.58", "O 1.07 1.69 2.21", "O -1.20 1.31 0.41", "O 1.47 -0.66 -0.20", "Zr 0.96 -1.97 -1.81", "Zr -2.19 0.83 -1.37", "O 1.60 -0.81 2.56", "O 0.01 -0.98 -3.42"]}, "Bader_charges_and_volumes_in_HSE06": "Ga +2.02 e and 8.2 Å³", "elastic_dipole_eV": {"HSE06": [-7.5, -7.0, -1.5, -4.5, 0.1, -3.0], "DD-r²SCAN": [-8.1, -8.5, -2.0, -4.5, 0.0, -2.9], "r²SCAN": [-7.3, -7.7, -1.7, -4.2, -0.1, -2.6]}, "relaxation_volume_Å3": {"HSE06": -3.7, "DD-r²SCAN": -4.0, "r²SCAN": -3.8}, "relaxation_volume_with_the_Fermi_level_at_the_conduction_band_Å3": {"HSE06": -4.2, "DD-r²SCAN": -3.7, "r²SCAN": -3.7}, "slopes_of_the_formation_energy": {"meV_per_%_of_biaxial_strain": {"(0 0 1)": {"HSE06": 130, "DD-r²SCAN": 146, "r²SCAN": 133}}, "meV_per_%_of_strain_under_uniaxial_stress": {"[1 0 0]": {"HSE06": 45, "DD-r²SCAN": 43, "r²SCAN": 39}}}}, {"charge": -1, "net_spin_μB": 0, "structure_in_HSE06": {"point_group_within_0.1_Å": "1", "in_words": "One Ga has 2 O at 1.94 to 2.07 Å, and lies 0.94 Å from a site of Zr, which in the perfect crystal has 7 neighbours at a mean 2.15 Å. A site of O, which in the perfect crystal has 3 neighbours at a mean 2.08 Å, is empty, with 1 Ga at 1.23 Å and 2 Zr at 2.13 to 2.21 Å from its middle.", "nearest_atoms_Å": ["Ga 0.46 -0.32 0.24", "O 0.06 -2.12 0.84", "O 1.85 0.64 1.43", "Zr -1.69 1.89 0.50", "Zr -1.16 -0.39 -2.21"]}, "Bader_charges_and_volumes_in_HSE06": "Ga +0.89 e and 16.3 Å³", "elastic_dipole_eV": {"HSE06": [-1.3, -5.7, -1.5, -0.7, -1.4, -2.8], "DD-r²SCAN": [-1.3, -7.1, -0.2, -0.8, -1.7, -3.0], "r²SCAN": [-1.1, -6.4, -0.2, -0.6, -1.5, -2.8]}, "relaxation_volume_Å3": {"HSE06": -1.3, "DD-r²SCAN": -0.2, "r²SCAN": -0.3}, "relaxation_volume_with_the_Fermi_level_at_the_conduction_band_Å3": {"HSE06": -0.8, "DD-r²SCAN": -0.5, "r²SCAN": -0.4}, "slopes_of_the_formation_energy": {"meV_per_%_of_biaxial_strain": {"(0 0 1)": {"HSE06": 49, "DD-r²SCAN": 77, "r²SCAN": 69}}, "meV_per_%_of_strain_under_uniaxial_stress": {"[1 0 0]": {"HSE06": -19, "DD-r²SCAN": -28, "r²SCAN": -24}}}}], "levels": [{"transition": "(+2/+1)", "notes": ["In r²SCAN it lies outside the gap."], "above_the_valence_band_eV": {"HSE06": 0.48, "DD-r²SCAN": 0.9, "r²SCAN": -0.14}, "growth_of_its_distance_from_the_valence_band_meV_per_GPa": {"HSE06": -11, "DD-r²SCAN": -3, "r²SCAN": 2}, "growth_of_its_distance_from_the_conduction_band_meV_per_GPa": {"HSE06": 8, "DD-r²SCAN": 5, "r²SCAN": -2}}, {"transition": "(+1/-1)", "notes": ["These charges' lowest forms are different centres, on unlike sites, along unlike axes or with their parts exchanged. So this level and its shifts hold only if the defect can move from one to the other."], "above_the_valence_band_eV": {"HSE06": 3.77, "DD-r²SCAN": 4.2, "r²SCAN": 2.98}, "growth_of_its_distance_from_the_valence_band_meV_per_GPa": {"HSE06": 7, "DD-r²SCAN": 12, "r²SCAN": 11}, "growth_of_its_distance_from_the_conduction_band_meV_per_GPa": {"HSE06": -11, "DD-r²SCAN": -10, "r²SCAN": -10}}], "agreement_of_the_methods": "Each of the defect's volumes and slopes has 3 methods. Of the 16 that aren't close to zero, they differ on the sign of 2 (the shift of (+2/+1) from the valence band and the shift of (+2/+1) from the conduction band), and their range is a median 29% of the largest size. They differ on the order of the charges' volumes.", "series_in_HSE06": {"hydrostatic_pressure": {"volume_change_%": [-1.5, 0.0, 1.5], "pressure_GPa": [2.91, 0.0, -3.05], "band_gap_eV": [5.294, 5.296, 5.311], "charge_+2": {"change_in_formation_energy_meV": [-49, 0, 5], "the_same_at_the_conduction_band_meV": [-53, 0, 35], "mean_distance_from_Ga_to_its_5_nearest_O_Å": [1.953, 1.955, 1.957], "mean_distance_from_an_empty_site_of_O_to_its_neighbours_Å": [2.282, 2.297, 2.315]}, "charge_+1": {"change_in_formation_energy_meV": [-73, 0, 55], "the_same_at_the_conduction_band_meV": [-75, 0, 70], "mean_distance_from_Ga_to_its_4_nearest_O_Å": [1.929, 1.93, 1.931], "mean_distance_from_an_empty_site_of_O_to_its_neighbours_Å": [2.235, 2.246, 2.258]}, "charge_-1": {"change_in_formation_energy_meV": [-22, 0, 23], "mean_distance_from_Ga_to_its_2_nearest_O_Å": [2.005, 2.004, 2.004], "mean_distance_from_an_empty_site_of_O_to_its_neighbours_Å": [1.845, 1.857, 1.872]}, "(+2/+1)_above_the_valence_band_eV": [0.451, 0.475, 0.525], "(+1/-1)_between_different_centres_above_the_valence_band_eV": [3.799, 3.774, 3.758]}, "biaxial_strain_on_(0 0 1)": {"strain_%": [-2.0, -1.0, 0.0, 1.0, 2.0], "stress_GPa": [-8.19, -4.09, 0.0, 3.97, 7.74], "volume_change_per_unit_strain": 1.05, "band_gap_eV": [5.553, 5.396, 5.296, 5.226, 5.17], "rise_of_the_valence_top_beyond_its_mean_slope_meV": [-42, -12, 0, -10, -36], "charge_+2": {"change_in_formation_energy_meV": [-320, -128, 0, 47, 18], "the_same_at_the_conduction_band_meV": [193, 72, 0, -93, -234], "mean_distance_from_Ga_to_its_5_nearest_O_Å": [1.95, 1.953, 1.955, 1.954, 1.951], "mean_distance_from_an_empty_site_of_O_to_its_neighbours_Å": [2.266, 2.281, 2.297, 2.313, 2.331]}, "charge_+1": {"change_in_formation_energy_meV": [-372, -161, 0, 101, 142], "the_same_at_the_conduction_band_meV": [-115, -62, 0, 31, 16], "mean_distance_from_Ga_to_its_4_nearest_O_Å": [1.908, 1.92, 1.93, 1.938, 1.945], "mean_distance_from_an_empty_site_of_O_to_its_neighbours_Å": [2.216, 2.23, 2.246, 2.26, 2.272]}, "charge_-1": {"change_in_formation_energy_meV": [-102, -51, 0, 43, 71], "mean_distance_from_Ga_to_its_2_nearest_O_Å": [1.976, 1.99, 2.004, 2.024, 2.054], "mean_distance_from_an_empty_site_of_O_to_its_neighbours_Å": [1.84, 1.846, 1.857, 1.871, 1.888]}, "(+2/+1)_above_the_valence_band_eV": [0.424, 0.442, 0.475, 0.529, 0.6], "(+1/-1)_between_different_centres_above_the_valence_band_eV": [3.909, 3.829, 3.774, 3.745, 3.738]}, "uniaxial_stress_along_[1 0 0]": {"strain_%": [-1.0, 0.0, 1.0], "stress_GPa": [-2.3, 0.0, 2.43], "volume_change_per_unit_strain": 0.47, "band_gap_eV": [5.296, 5.296, 5.285], "charge_+2": {"change_in_formation_energy_meV": [-46, 0, 37], "the_same_at_the_conduction_band_meV": [-46, 0, 15], "mean_distance_from_Ga_to_its_5_nearest_O_Å": [1.953, 1.955, 1.956], "mean_distance_from_an_empty_site_of_O_to_its_neighbours_Å": [2.295, 2.297, 2.3]}, "charge_+1": {"change_in_formation_energy_meV": [-43, 0, 42], "the_same_at_the_conduction_band_meV": [-43, 0, 31], "mean_distance_from_Ga_to_its_4_nearest_O_Å": [1.928, 1.93, 1.932], "mean_distance_from_an_empty_site_of_O_to_its_neighbours_Å": [2.244, 2.246, 2.248]}, "charge_-1": {"change_in_formation_energy_meV": [16, 0, -21], "mean_distance_from_Ga_to_its_2_nearest_O_Å": [2.004, 2.004, 2.004], "mean_distance_from_an_empty_site_of_O_to_its_neighbours_Å": [1.859, 1.857, 1.856]}, "(+2/+1)_above_the_valence_band_eV": [0.478, 0.475, 0.48], "(+1/-1)_between_different_centres_above_the_valence_band_eV": [3.803, 3.774, 3.742]}}, "run_times": ["HSE06 relaxation and search for lower states of the perfect supercell, in the DFT code (144 atoms): 37 s on one H200.", "HSE06 relaxation and search for lower states, in the DFT code, 3 runs (143 atoms): 34 to 43 s each on one H100.", "HSE06 relaxations and searches for lower states under strain of the perfect supercell, in the DFT code, 2 runs (144 atoms): 54 to 107 s each on one H100.", "HSE06 relaxations and searches for lower states under strain of the perfect supercell, in the DFT code (144 atoms): 51 s on one H200.", "HSE06 relaxations and searches for lower states under strain, in the DFT code, 3 runs (143 atoms): 202 to 230 s each on one H100.", "DD-r²SCAN relaxation and search for lower states of the perfect supercell, in the DFT code (144 atoms): 49 s on one H200.", "DD-r²SCAN relaxation and search for lower states, in the DFT code, 3 runs (143 atoms): 44 to 50 s each on one H100.", "r²SCAN relaxation and search for lower states of the perfect supercell, in the DFT code (144 atoms): 147 s on 8 vCPUs (AMD EPYC).", "r²SCAN relaxation and search for lower states, in the DFT code, 3 runs (143 atoms): 234 to 284 s each on 8 vCPUs (AMD EPYC 9755)."]}